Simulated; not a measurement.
{"property": "segregation of a dopant, solute or vacancy to a planar fault", "host": "GaSb", "host_structure": "zinc-blende", "fault": "intrinsic stacking fault on (1 1 1)", "guest": "Sc on a site of Ga, neutral", "series": ["Guests on sites of Ga at the intrinsic stacking fault on (1 1 1) in zinc-blende GaSb"], "definition": "A segregation energy is that of the cell with the guest at a site, less that with it at the reference, 13.7 Å from the fault's middle. A negative one means that the fault binds the guest. The record is for this charge alone, which needn't be the stable one.", "method": "r²SCAN, with plane waves and PAW, in a fixed periodic cell of 192 sites, in which the faults lie 28 Å apart and the guest 15.0 Å from its images. The learned potential PET-MAD, which knows no charge, relaxed 20 starts, with the guest or its neighbours pushed off each site. r²SCAN relaxed every atom, from each ideal site, shaken and without symmetry. The plane waves faded out smoothly about a cutoff of 360 eV, with Gaussian smearing of 0.01 eV, and energies are taken to zero width. The k-mesh was 2×2×1, shifted off Γ. The DFT code's search for lower electronic states ran on each final structure, and included magnetic ones. HSE06 and PBEsol repeated the main sites as single points on r²SCAN's structures, at 300 and 300 eV. The structures were scaled by 0.997 for PBEsol, which brings the pure host to that functional's own volume. There is no spin–orbit coupling, and no vibration or temperature. Neighbours are listed out to 3.24 Å, or to 1.22 times the nearest one's distance if that is more.", "known_errors": "No segregation energy has been checked against a measurement. Wider or longer cells moved ten guests' energies by 0.003 eV (3%) on average, and at most by 0.019. A search with about three times the starts, and harder shakes, changed one of 32 cases drawn at random by over 0.01 eV: an interstitial H, by 0.08. None of those guests had a lone pair.", "segregation_energy_on_the_site_nearest_the_fault's_middle_eV": {"r2SCAN": -0.121, "HSE06": -0.104, "PBEsol": -0.127}, "agreement": "The methods agree on the sign. They span 0.023, or 20% of their mean size.", "sites": [{"height_ang": 0.45, "segregation_energy_eV": {"r2SCAN": -0.121, "HSE06": -0.104, "PBEsol": -0.127}, "r2SCAN": {"without_the_guest": {"stacking": "hexagonal", "neighbours_ang": "3 Sb at 2.658, 1 Sb at 2.669", "bader_charge_e": 0.38}, "neighbours_ang": "3 Sb at 2.810, 1 Sb at 2.817", "move_off_the_site_ang": 0.04, "bader_charge_e": 1.58, "gap_on_a_mesh_that_misses_the_band_edges_eV": 1.05}}, {"height_ang": -3.12, "segregation_energy_eV": {"r2SCAN": -0.072, "HSE06": -0.062, "PBEsol": -0.08}, "r2SCAN": {"without_the_guest": {"stacking": "hexagonal", "neighbours_ang": "3 Sb at 2.656, 1 Sb at 2.670", "bader_charge_e": 0.38}, "neighbours_ang": "1 Sb at 2.799, 3 Sb at 2.807", "move_off_the_site_ang": 0.02, "bader_charge_e": 1.58, "gap_on_a_mesh_that_misses_the_band_edges_eV": 1.08}}, {"height_ang": 4.0, "segregation_energy_eV": {"r2SCAN": -0.057}, "r2SCAN": {"without_the_guest": {"stacking": "cubic", "neighbours_ang": "4 Sb at 2.656", "bader_charge_e": 0.38}, "neighbours_ang": "3 Sb at 2.807, 1 Sb at 2.822", "move_off_the_site_ang": 0.07, "bader_charge_e": 1.58, "gap_on_a_mesh_that_misses_the_band_edges_eV": 1.06}}, {"height_ang": 11.08, "segregation_energy_eV": {"r2SCAN": -0.001}, "r2SCAN": {"without_the_guest": {"stacking": "cubic", "neighbours_ang": "4 Sb at 2.655", "bader_charge_e": 0.38}, "neighbours_ang": "4 Sb at 2.805", "move_off_the_site_ang": 0.01, "bader_charge_e": 1.58, "gap_on_a_mesh_that_misses_the_band_edges_eV": 1.04}}, {"height_ang": -13.74, "role": "the reference", "stands_at_eV": 0.0, "r2SCAN": {"without_the_guest": {"stacking": "cubic", "neighbours_ang": "4 Sb at 2.655", "bader_charge_e": 0.38}, "neighbours_ang": "4 Sb at 2.805", "move_off_the_site_ang": 0.01, "bader_charge_e": 1.58, "gap_on_a_mesh_that_misses_the_band_edges_eV": 1.05}}], "change_in_the_fault's_energy_for_each_percent_of_those_sites_mJ_per_m2": {"about": "It's an estimate for dilute guests spread at random, with no segregation. One part sums the energies on the 3 atomic planes of Ga nearest the fault, and is uncertain by about 0.1, from the reference alone. The other is from the clean fault's energies in the DFT code under biaxial strains of ±2%, as each per cent changes the lattice by +0.089%, taken as alike along all axes.", "r2SCAN": -1.9, "its_parts": {"from_the_sites": -2.5, "from_the_lattice": 0.5}}, "relaxation_volume_at_the_reference_from_the_cell's_pressure_r2SCAN_ang3": 15.4, "clean_fault_r2SCAN": {"energy_mJ_per_m2": 48.8, "expansion_along_the_normal_ang": 0.031, "volume_for_each_site_ang3": 28.86}, "perfect_crystal_r2SCAN": {"space_group": "F-43m (216)", "unstrained_cell_to_which_the_indices_refer": {"a_ang": 6.132, "b_ang": 6.132, "c_ang": 6.132, "alpha": 90.0, "beta": 90.0, "gamma": 90.0}, "bulk_modulus_at_fixed_shape_and_sites_GPa": 54, "unstrained_gap_eV": 0.42}, "structures_r2SCAN": {"about": "The atoms are those nearest the guest, in Å from it, with z along the fault's normal.", "cell_ang": [[13.009, -7.511, 0.0], [0.0, 15.021, 0.0], [0.0, 0.0, 28.356]], "at_a_height_of_0.45_ang": ["Sc 0.000 0.000 0.000", "Sb -2.302 -1.329 -0.910", "Sb 0.002 2.658 -0.910", "Sb 2.303 -1.328 -0.910", "Sb 0.003 0.002 2.817", "Ga -2.201 -1.271 -3.561", "Ga 0.002 2.545 -3.561", "Ga 2.205 -1.271 -3.561", "Sb 0.001 0.001 -4.385", "Ga -2.200 -3.796 0.036", "Ga -4.388 -0.007 0.036", "Ga 2.203 -3.796 0.036", "Ga -2.186 3.806 0.036", "Ga 2.189 3.805 0.036", "Ga 4.390 -0.007 0.036", "Ga -2.180 -1.259 3.633", "Ga 0.003 2.523 3.633", "Ga 2.187 -1.259 3.633"], "at_the_reference": ["Sc 0.000 0.000 0.000", "Sb 0.001 -2.641 -0.944", "Sb 2.288 1.320 -0.943", "Sb -2.287 1.321 -0.944", "Sb 0.001 0.000 2.806", "Ga -4.381 0.007 -0.008", "Ga -2.185 -3.798 -0.009", "Ga 2.197 3.792 -0.008", "Ga 4.383 0.007 -0.008", "Ga 2.186 -3.798 -0.008", "Ga -2.197 3.793 -0.009", "Ga -2.188 -1.263 3.584", "Ga 2.191 -1.263 3.583", "Ga 0.001 2.529 3.583", "Ga 2.199 1.270 -3.586", "Ga 0.001 -2.538 -3.586", "Ga -2.197 1.270 -3.587"]}, "run_times": ["r²SCAN relaxation of the perfect crystal, in the DFT code (2 atoms): 9 s on 8 vCPUs (AMD EPYC).", "r²SCAN relaxation of a fault, with single points of it and of the perfect crystal, in the DFT code (16 atoms): 70 s on 16 vCPUs (AMD EPYC).", "a search of a guest's sites and forms on the learned potential PET-MAD (192 atoms): 72 s on 16 vCPUs (Intel Xeon).", "r²SCAN runs of the wide cell without a guest, in the DFT code, 2 runs (192 atoms): 68 to 234 s each on 16 vCPUs (AMD EPYC, AMD EPYC 9755).", "r²SCAN relaxation and single point of a guest at one site, in the DFT code, 5 runs (192 atoms): 554 to 1,764 s each on 16 vCPUs (AMD EPYC, Intel Xeon).", "HSE06 single points on r²SCAN's structures, in the DFT code (192 atoms): 90 s on one H100.", "PBEsol search for the perfect crystal's volume, in the DFT code (2 atoms): 5 s on 8 vCPUs (AMD EPYC).", "PBEsol single points on r²SCAN's structures, in the DFT code, 3 runs (192 atoms): 196 to 532 s each on 16 vCPUs (Intel Xeon 6975P-C, Intel Xeon Platinum 8259CL)."]}